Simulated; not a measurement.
{"series": "Adsorption of the fluorocarbons on amorphous InGaZnO₄ with 6.9 OH per nm²", "what_changes": "the carbon frame", "about": "These values are gathered from the members' own records, and the series may have further members that aren't given here. A pair of members is compared in the methods that have both. The methods disagree on it if two put it in opposite orders, each by more than any stated margin, and it's otherwise too close to tell if one is within that margin. Signs are counted likewise. A percentage is null where the mean size is within the margin. Agreement between methods doesn't show that they're right.", "quantities": [{"quantity": "adsorption energy, in eV", "methods_and_checks": ["Plane-wave PAW DFT, with one adsorbate in a periodic slab's cell. A learned potential proposed the poses, r²SCAN+rVV10 relaxed the best, and the other functionals took its lowest structure, which they relaxed again on metals and left as it was elsewhere, so another form may be lower in them. Each value is for the lowest structure found in which the adsorbate stays whole, counted from the clean slab and the free adsorbate, and is negative for binding. A member that reacted in every start, or in effect in its lowest structure, is missing. Reactions weren't searched for and no barrier was calculated, so a member with no remark on a lower product may be only metastable too. Members can also differ in their cell, as each one's coverage shows, and unlike surfaces in their slab's thickness and in how fully they're ended."], "members": [{"member": "CF4", "note": "0.9 per nm²; no bond to the surface; counted from a metastable form of the clean slab; its class is unchecked against measurements", "r²SCAN+rVV10": -0.35, "rev-vdW-DF2": -0.22, "RPBE-D3": -0.18, "HSE06-D3": -0.23, "ωB97M-V": -0.33}, {"member": "C4F6", "note": "0.9 per nm²; C bonded to the surface's O at 1.32 Å, hydrogen-bonded, with 3 In–O, 2 Ga–O and 1 Zn–O bonds of the slab opened; counted from a metastable form of the clean slab; on a denser k-mesh than usual; this state may have a partly filled band, so its energy may depend more than usual on the coverage; its class is unchecked against measurements; its own record has a doubt", "r²SCAN+rVV10": -1.84, "rev-vdW-DF2": -2.1, "RPBE-D3": -1.75}, {"member": "C4F8", "note": "0.9 per nm²; no bond to the surface; counted from a metastable form of the clean slab; its class is unchecked against measurements", "r²SCAN+rVV10": -0.58, "rev-vdW-DF2": -0.41, "RPBE-D3": -0.36, "HSE06-D3": -0.44, "ωB97M-V": -0.56}], "agreement": {"margin": 0.05, "all methods": {"on_each_member's_sign": {"agree": 3, "disagree": 0}, "on_each_pair's_order": {"agree": 3, "disagree": 0}}, "rev-vdW-DF2 against r²SCAN+rVV10": {"on_each_member's_sign": {"agree": 3, "disagree": 0}, "on_each_pair's_order": {"agree": 3, "disagree": 0}, "mean_difference": 0.0133, "mean_absolute_difference_as_percent_of_the_mean_size": 20.2, "mean_absolute_difference_in_changes_between_members_as_percent_of_their_mean_size": 28.9}, "RPBE-D3 against r²SCAN+rVV10": {"on_each_member's_sign": {"agree": 3, "disagree": 0}, "on_each_pair's_order": {"agree": 3, "disagree": 0}, "mean_difference": 0.16, "mean_absolute_difference_as_percent_of_the_mean_size": 17.3, "mean_absolute_difference_in_changes_between_members_as_percent_of_their_mean_size": 8.7}, "HSE06-D3 against r²SCAN+rVV10": {"on_each_member's_sign": {"agree": 2, "disagree": 0}, "on_each_pair's_order": {"agree": 1, "disagree": 0}, "mean_difference": 0.13, "mean_absolute_difference_as_percent_of_the_mean_size": 28.0, "mean_absolute_difference_in_changes_between_members_as_percent_of_their_mean_size": 8.7}, "ωB97M-V against r²SCAN+rVV10": {"on_each_member's_sign": {"agree": 2, "disagree": 0}, "on_each_pair's_order": {"agree": 1, "disagree": 0}, "mean_difference": 0.02, "mean_absolute_difference_as_percent_of_the_mean_size": 4.3, "mean_absolute_difference_in_changes_between_members_as_percent_of_their_mean_size": 0.0}}}]}